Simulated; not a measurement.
{"series": "Local modes of N_O–N_O(+1) across hosts", "what_changes": "the host", "about": "These values are gathered from the members' own records, and the series may have further members that aren't given here. A pair of members is compared in the methods that have both. The methods disagree on it if two put it in opposite orders, each by more than any stated margin, and it's otherwise too close to tell if one is within that margin. Signs are counted likewise. A percentage is null where the mean size is within the margin. Agreement between methods doesn't show that they're right.", "quantities": [{"quantity": "the harmonic wavenumber of the highest local vibrational mode of the defect's light atoms and their neighbours, in cm⁻¹", "methods_and_checks": ["Plane-wave PAW DFT in VASP, by finite displacements, in cells of 64 to 224 sites. Each method relaxes the defect itself, on one fixed lattice. A mode counts as local only outside the host's phonon bands, so a defect with none may still vibrate faster than one whose mode lies in a gap between them. Another method's value is for the mode that is highest in r²SCAN, though it may not be that method's own highest. It's r²SCAN's value times their ratio, which may be from a smaller cell or fewer k-points. A small v is a vacancy. For modes of heavier atoms, r²SCAN passed a check against 45 measured lines in semiconductors, with none in an oxide. It found no mode for one. Its harmonic values of the rest were 2.0% off on average and 9% at worst, and its changes between defects in one host were 8% off, with the right sign in 269 of the 270 that were over 3%. HSE06 was about 2% off, and PBEsol and RPBE 3 to 4% too low."], "members": [{"member": "bixbyite In₂O₃", "note": "In r²SCAN it lies 59% above the host's phonon bands. The light atom with the largest share is N (50%), which is nearest to N at 1.41 Å and In at 2.22 Å.", "r²SCAN": 997.0, "HSE06": 1075.0, "PBEsol": 999.0, "RPBE": 986.0}, {"member": "bixbyite Sc₂O₃", "note": "In r²SCAN it lies 58% above the host's phonon bands. The light atom with the largest share is N (50%), which is nearest to N at 1.37 Å and Sc at 2.10 Å.", "r²SCAN": 1108.0, "HSE06": 1167.0, "PBEsol": 1133.0, "RPBE": 1103.0}, {"member": "bixbyite Y₂O₃", "note": "In r²SCAN it lies 72% above the host's phonon bands. The light atom with the largest share is N (50%), which is nearest to N at 1.39 Å and Y at 2.28 Å.", "r²SCAN": 1062.0, "HSE06": 1120.0, "PBEsol": 1086.0, "RPBE": 1050.0}, {"member": "crystalline InGaZnO₄, with Ga and Zn ordered in rows", "note": "In r²SCAN it lies 43% above the host's phonon bands. The light atom with the largest share is N (50%), which is nearest to N at 1.42 Å and Ga at 1.85 Å.", "r²SCAN": 997.0, "HSE06": 1091.0, "PBEsol": 1016.0, "RPBE": 1003.0}, {"member": "monoclinic HfO₂", "note": "In r²SCAN it lies 35% above the host's phonon bands. The light atom with the largest share is N (51%), which is nearest to N at 1.37 Å and Hf at 2.11 Å.", "r²SCAN": 1106.0, "HSE06": 1167.0, "PBEsol": 1138.0, "RPBE": 1107.0}, {"member": "monoclinic ZrO₂", "note": "In r²SCAN it lies 41% above the host's phonon bands. The light atom with the largest share is N (50%), which is nearest to N at 1.35 Å and Zr at 2.22 Å.", "r²SCAN": 1140.0, "HSE06": 1194.0, "PBEsol": 1168.0, "RPBE": 1135.0}, {"member": "polar orthorhombic HfO₂", "note": "In r²SCAN it lies 38% above the host's phonon bands. The light atom with the largest share is N (51%), which is nearest to N at 1.38 Å and Hf at 2.17 Å.", "r²SCAN": 1084.0, "HSE06": 1154.0, "PBEsol": 1110.0, "RPBE": 1069.0}, {"member": "quartz-type GeO₂", "note": "In r²SCAN it lies 16% above the host's phonon bands. The light atom with the largest share is N (51%), which is nearest to N at 1.37 Å and Ge at 1.93 Å.", "r²SCAN": 1146.0, "HSE06": 1219.0, "PBEsol": 1159.0, "RPBE": 1134.0}, {"member": "rhombohedral LaAlO₃", "note": "In r²SCAN it lies 35% above the host's phonon bands. The light atom with the largest share is N (51%), which is nearest to N at 1.41 Å and Al at 1.96 Å.", "r²SCAN": 1033.0, "HSE06": 1107.0, "PBEsol": 1038.0, "RPBE": 998.0}, {"member": "α-Al₂O₃", "note": "In r²SCAN it lies 10% above the host's phonon bands. The light atom with the largest share is N (49%), which is nearest to N at 1.45 Å and Al at 1.92 Å.", "r²SCAN": 966.0, "HSE06": 1053.0, "PBEsol": 989.0, "RPBE": 956.0}], "agreement": {"margin": 10.0, "all methods": {"on_each_member's_sign": {"agree": 10, "disagree": 0}, "on_each_pair's_order": {"agree": 40, "disagree": 0, "too_close_to_tell": 5}}, "HSE06 against r²SCAN": {"on_each_member's_sign": {"agree": 10, "disagree": 0}, "on_each_pair's_order": {"agree": 42, "disagree": 0, "too_close_to_tell": 3}, "mean_difference": 70.8, "mean_absolute_difference_as_percent_of_the_mean_size": 6.7, "mean_absolute_difference_in_changes_between_members_as_percent_of_their_mean_size": 20.5}, "PBEsol against r²SCAN": {"on_each_member's_sign": {"agree": 10, "disagree": 0}, "on_each_pair's_order": {"agree": 41, "disagree": 0, "too_close_to_tell": 4}, "mean_difference": 19.7, "mean_absolute_difference_as_percent_of_the_mean_size": 1.9, "mean_absolute_difference_in_changes_between_members_as_percent_of_their_mean_size": 15.1}, "RPBE against r²SCAN": {"on_each_member's_sign": {"agree": 10, "disagree": 0}, "on_each_pair's_order": {"agree": 41, "disagree": 0, "too_close_to_tell": 4}, "mean_difference": -9.8, "mean_absolute_difference_as_percent_of_the_mean_size": 1.1, "mean_absolute_difference_in_changes_between_members_as_percent_of_their_mean_size": 15.7}}}]}